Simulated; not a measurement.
{"material": "Fm-3m Ni(111) on Pmc2₁ InGaN₂(010) [wurtzite (10-10)]", "family": "metals on semiconductors and insulators", "design": {"substrate": "InGaN2", "film": "Ni", "fit": 1}, "method": "One abrupt interface between two stoichiometric slabs in vacuum, at 0 K, with the film strained to the substrate. Indices are on the axes of each space group's standard setting. Each crystal was relaxed beforehand in r²SCAN+rVV10 in VASP. The learned potential PET-MAD ranked its faces and endings, and with D3 chose the arrangement, and but for magnetic metals and some other magnets set the film's thinning and inner displacements and each slab's far face, which DFT holds as they are. r²SCAN+rVV10 in our DFT code (PAW, 480 eV, dipole correction) relaxed up to 6 Å on each side of the interface, and the same atoms of each slab alone, for up to three pairs of endings. The values are those of the pair with the highest work of separation less the cost of its two cuts, which is the potential's less what the bare slabs gain in DFT. Band edges are those of the unstrained bulk crystals in HSE06, plus any spin–orbit shift from r²SCAN in VASP, lined up by the atoms' potentials in each slab's middle, and followed to the interface along any field there.", "check_against_measurements": {"summary": "The barriers were compared with published measurements on 249 pairs, whatever face was measured and with a pair's two barriers related by its measured gap, and were 0.45 eV off for electrons and 0.53 for holes (root mean square), with the largest misses on wide gaps. Their differences between two substrates under one metal beat predicting none, though for electrons only narrowly without the gaps of over 5 eV, but those between two metals on one substrate didn't: they were 0.44 eV off against 0.38, though 70% of those measured at 0.2 eV or more had the right sign. The works were compared with those of 62 pairs, mostly from liquid drops on ceramics or glass and then raised by 28% (the median by which the solid metals' calculated surface energies exceed their liquids' measured surface tensions), and were 0.76 J/m² too high on average, most of all on nitrides, SiC and diamond, and their differences were worse than predicting none (1.04 against 0.54 J/m²). The dipole is unchecked. Where two metals' barriers were calculated to differ by 0.65 eV or more, the measured difference was typically a third of that, so a ranking of metals is the calculation's, and may not hold in real contacts. The 25 electron barriers that were calculated at 0.6 eV or less, with 1.5 eV or more for holes, were 0.5 eV too low on average. About a fifth of the library was added after this comparison: most of its magnets, ordered alloys and semimetals, every crystal of over 24 atoms, and those with Pr, Nd or a noble gas. Eleven electron barriers with those metals, seven of them Cr's, were then 0.77 eV off, or 0.43 without Cr on BN, which was 2.2 eV too low. Three more were stopped unfinished.", "properties": {"electron barrier": {"bar": "missed, with an error in a change of substrate of 0.63 eV, against a bar of 0.40 and 1.31 for predicting no change", "least_change_taken_as_resolved": "0.65 eV"}, "hole barrier": {"bar": "missed, with an error in a change of substrate of 0.80 eV, against a bar of 0.40 and 1.71 for predicting no change", "least_change_taken_as_resolved": "0.8 eV"}}, "failed": {"a barrier's change between two metals on one substrate": "an error of 0.44 eV, against a bar of 0.40 and 0.38 for predicting no change", "work of separation": "an error in a change of 1.04 J/m², against a bar of 0.45 and 0.54 for predicting no change"}}, "known_limit": "Against measurements of liquid metals on crystals with a gap, this method's works of separation did worse than predicting no change. They are those of ideal, clean faces, and can be many times the measured ones, above all on diamond, SiC and nitrides.", "warnings": ["Under this face, InGaN₂'s ordered cell has planes with unlike shares of In and Ga, where a random alloy's are alike. So its bare levels and the values belong to this ordering and ending, and needn't be the alloy's.", "InGaN₂ is a small ordered cell, which stands for a crystal whose mixed atoms are usually disordered. Its gap and band edges may differ from a random one's by a few tenths of an eV.", "Nothing tests how far the two crystals would react in time, or whether this interface could be grown. Other faces, endings or oxygen contents can give very different values."], "caution": "Some of these results are doubtful; see the notes after them.", "substrate": {"formula": "InGaN2", "space_group": "Pmc2_1", "lattice_lengths_A": [3.341, 5.848, 5.45], "face": "(010)", "cells_in_the_ending": 1, "outer_planes_before_relaxing": "InN, GaN at 1.0 Å, GaN at 2.8 Å", "on_the_relaxed_bare_face": "each element's outermost atom lies at a depth of 0.0 Å for N, 0.2 Å for In and 0.8 Å for Ga", "hse06_gap_eV": 1.59, "r2scan_rvv10_gap_without_spin_orbit_coupling_eV": 0.82, "spin_orbit_coupling_included": true, "bare_ionisation_energy_eV": 5.82, "bare_electron_affinity_eV": 4.23}, "film": {"formula": "Ni", "space_group": "Fm-3m", "lattice_lengths_A": [3.469, 3.469, 3.469], "face": "(111)", "cells_in_the_ending": 1, "outer_planes_before_relaxing": "Ni, Ni at 2.0 Å", "note": "The lattice lengths are the unstrained crystal's, and the bare levels the strained film's.", "bare_work_function_eV": 4.98}, "fit": "7 cells of Ni(111) on 2 of InGaN₂(010), with [2-31] along [10-1], in 36.4 Å² and 106 atoms; the film is strained by +3.0% and −3.0% in the plane and +0.0% along its normal", "values": {"electron_barrier_eV": 0.12, "hole_barrier_eV": 1.48, "work_of_separation_J_per_m2": 2.58, "shortest_distance_across_A": 1.96, "interface_dipole_eV": 0.63}, "standard_errors": {"work_of_separation_J_per_m2": 0.05, "electron_barrier_eV": 0.23, "hole_barrier_eV": 0.23, "interface_dipole_eV": 0.33, "shortest_distance_across_A": 0.01}, "definitions": {"electron_barrier_eV": "The substrate's conduction edge less the Fermi level.", "hole_barrier_eV": "The Fermi level less the substrate's valence edge.", "work_of_separation_J_per_m2": "The energy to part the interface into two relaxed slabs, with the film still strained.", "shortest_distance_across_A": "The shortest distance between an atom of the substrate and one of the film.", "interface_dipole_eV": "How far joining raises the film's levels against the substrate's, from where a common vacuum level puts them.", "standard_errors": "Rough allowances for tied endings, a field in a slab, charge in r²SCAN's bands or a semimetal's gap on the k-mesh. They aren't statistical, and leave out the method's own error."}, "search": ["the learned potential PET-MAD, with D3's dispersion, relaxed 32 placings of 2 pairs of endings, and has a work of separation of 2.64 J/m² for this one", "InGaN₂ ends, before relaxing and in one cell of its face, in InN, GaN at 1.0 Å, GaN at 2.8 Å", "InGaN₂'s indices are on its ordered cell's axes, and its (010) is the (10-10) face of its parent wurtzite", "in the search, ferromagnetic Ni kept its bulk's structure throughout"], "other_endings": ["in the same DFT with InGaN₂ ending in GaN, InN at 1.0 Å, which ranks 0.14 J/m² behind: electron barrier −0.09 eV, hole barrier 1.69 eV, dipole +0.10 eV and work of separation 2.49 J/m², with a bare ionisation energy of 6.56 eV for InGaN₂ and Ni–N nearest across (its joined cell's furthest atom, of N, moved 0.30 Å; less sure, for charge in r²SCAN's own bands and a negative barrier)", "another pair of endings ties with the first, in this ranking or in the potential's alone, so its values could have come first"], "bonding": "shortest distance across 1.96 Å (Ni–N, the film's atom first); contacts within 1.17 times their covalent radii and 0.7 Å of both atoms' shortest: Ni–N 11.0 per nm² at 1.96–2.21 Å, Ni–In 13.7 per nm² at 2.48–2.86 Å, Ni–Ga 2.7 per nm² at 2.85 Å", "structure": {"cell_A": [[3.341, 5.45, 0.0], [-3.341, 5.45, 0.0], [0.0, 0.0, 48.0]], "symbols": "In N Ga N N Ga N In In N Ga N N Ga N In In N Ga N N Ga N In In N Ga N N Ga N In In N Ga N N Ga N In In N Ga N N Ga N In In N Ga N N Ga N In In N Ga N N Ga N In Ni Ni Ni Ni Ni Ni Ni Ni Ni Ni Ni Ni Ni Ni Ni Ni Ni Ni Ni Ni Ni Ni Ni Ni Ni Ni Ni Ni Ni Ni Ni Ni Ni Ni Ni Ni Ni Ni Ni Ni Ni Ni", "substrate_atoms": 64, "positions_from_the_learned_potential_A": [[-0.0, 5.25, 7.58], [0.0, 3.22, 7.35], [-1.67, 8.16, 8.19], [-1.67, 6.23, 8.39], [1.67, 3.5, 10.04], [1.67, 5.43, 10.22], [0.0, 0.57, 11.07], [0.0, 2.74, 11.11], [-0.0, 5.45, 13.15], [-0.0, 3.28, 13.22], [-1.67, 8.17, 14.12], [-1.67, 6.22, 14.22], [1.67, 3.5, 15.9], [1.67, 5.44, 16.0], [-0.0, 0.55, 16.91], [-0.0, 2.72, 16.97], [-0.0, 5.45, 19.0], [-0.0, 3.28, 19.06], [-1.67, 8.17, 19.97], [-1.67, 6.22, 20.07], [1.67, 3.5, 21.75], [1.67, 5.44, 21.85], [-0.0, 0.55, 22.76], [-0.0, 2.72, 22.82], [-0.0, 5.46, 24.86], [0.0, 3.29, 24.87], [-1.66, 8.18, 25.72], [-1.66, 6.25, 26.02], [1.66, 3.59, 27.43], [1.66, 5.49, 27.79], [-0.03, 0.51, 28.74], [0.05, 2.72, 28.47], [-0.0, 10.7, 7.58], [0.0, 8.67, 7.35], [1.67, 8.16, 8.19], [1.67, 6.23, 8.39], [-1.67, 3.5, 10.04], [-1.67, 5.43, 10.22], [0.0, 6.02, 11.07], [0.0, 8.19, 11.11], [0.0, 10.9, 13.15], [-0.0, 8.73, 13.22], [1.67, 8.17, 14.12], [1.67, 6.22, 14.22], [-1.67, 3.5, 15.9], [-1.67, 5.44, 16.0], [-0.0, 6.0, 16.91], [0.0, 8.17, 16.97], [0.0, 10.9, 19.0], [-0.0, 8.73, 19.06], [1.67, 8.17, 19.97], [1.67, 6.22, 20.07], [-1.67, 3.5, 21.75], [-1.67, 5.44, 21.85], [-0.0, 6.0, 22.76], [0.0, 8.17, 22.82], [0.0, 0.03, 24.88], [0.01, 8.76, 24.88], [-1.67, 2.75, 25.74], [1.65, 6.26, 25.98], [-1.64, 3.56, 27.48], [-1.66, 5.46, 27.83], [0.06, 5.99, 29.0], [-0.03, 8.31, 28.5], [0.13, 6.0, 40.65], [1.57, 6.26, 38.64], [1.09, 4.96, 36.64], [0.13, 6.0, 34.64], [1.57, 6.26, 32.63], [1.09, 4.96, 30.63], [2.04, 7.56, 40.65], [0.13, 2.37, 38.64], [-0.34, 1.07, 36.64], [2.04, 7.56, 34.64], [0.13, 2.37, 32.63], [-0.34, 1.07, 30.63], [-0.34, 8.33, 40.65], [1.09, 8.59, 38.64], [0.61, 7.3, 36.64], [-0.34, 8.33, 34.64], [1.09, 8.59, 32.63], [0.61, 7.3, 30.63], [-1.77, 4.44, 40.65], [-0.34, 4.7, 38.64], [-0.82, 3.4, 36.64], [-1.77, 4.44, 34.64], [-0.34, 4.7, 32.63], [-0.82, 3.4, 30.63], [2.52, 5.22, 40.65], [-2.73, 5.48, 38.64], [0.13, 9.63, 36.64], [2.52, 5.22, 34.64], [-2.73, 5.48, 32.63], [0.13, 9.63, 30.63], [-2.25, 6.78, 40.65], [-0.82, 7.04, 38.64], [-1.3, 5.74, 36.64], [-2.25, 6.78, 34.64], [-0.82, 7.04, 32.63], [-1.3, 5.74, 30.63], [0.61, 3.66, 40.65], [2.04, 3.92, 38.64], [1.57, 2.63, 36.64], [0.61, 3.66, 34.64], [2.04, 3.92, 32.63], [1.57, 2.63, 30.63]], "relaxed_positions_A": [[-0.0, 5.25, 7.58], [0.0, 3.22, 7.35], [-1.67, 8.16, 8.19], [-1.67, 6.23, 8.39], [1.67, 3.5, 10.04], [1.67, 5.43, 10.22], [0.0, 0.57, 11.07], [0.0, 2.74, 11.11], [0.0, 5.45, 13.15], [0.0, 3.28, 13.22], [-1.67, 8.17, 14.12], [-1.67, 6.22, 14.22], [1.67, 3.5, 15.9], [1.67, 5.44, 16.0], [0.0, 0.55, 16.91], [0.0, 2.72, 16.97], [0.0, 5.45, 19.0], [0.0, 3.28, 19.06], [-1.67, 8.17, 19.97], [-1.67, 6.22, 20.07], [1.67, 3.5, 21.75], [1.67, 5.44, 21.85], [0.0, 0.55, 22.76], [0.0, 2.72, 22.82], [-0.0, 5.46, 24.86], [-0.0, 3.3, 24.87], [-1.66, 8.2, 25.74], [-1.65, 6.27, 25.96], [1.66, 3.6, 27.45], [1.66, 5.52, 27.74], [-0.02, 0.63, 28.59], [0.03, 2.83, 28.57], [-0.0, 10.7, 7.58], [0.0, 8.67, 7.35], [1.67, 8.16, 8.19], [1.67, 6.23, 8.39], [-1.67, 3.5, 10.04], [-1.67, 5.43, 10.22], [0.0, 6.02, 11.07], [0.0, 8.19, 11.11], [0.0, 10.9, 13.15], [0.0, 8.73, 13.22], [1.67, 8.17, 14.12], [1.67, 6.22, 14.22], [-1.67, 3.5, 15.9], [-1.67, 5.44, 16.0], [0.0, 6.0, 16.91], [0.0, 8.17, 16.97], [0.0, 10.9, 19.0], [0.0, 8.73, 19.06], [1.67, 8.17, 19.97], [1.67, 6.22, 20.07], [-1.67, 3.5, 21.75], [-1.67, 5.44, 21.85], [0.0, 6.0, 22.76], [0.0, 8.17, 22.82], [-0.0, 0.04, 24.88], [0.0, 8.77, 24.87], [-1.67, 2.76, 25.76], [1.65, 6.28, 25.94], [-1.65, 3.59, 27.49], [-1.67, 5.51, 27.77], [0.04, 6.01, 28.9], [-0.02, 8.36, 28.57], [0.21, 6.04, 40.69], [1.64, 6.3, 38.68], [1.16, 5.01, 36.68], [0.18, 6.02, 34.67], [1.6, 6.24, 32.62], [1.0, 4.88, 30.53], [2.12, 7.6, 40.69], [0.21, 2.41, 38.68], [-0.27, 1.11, 36.68], [2.07, 7.56, 34.67], [0.14, 2.33, 32.7], [-0.29, 0.95, 30.5], [-0.27, 8.38, 40.69], [1.16, 8.64, 38.68], [0.68, 7.34, 36.68], [-0.32, 8.35, 34.69], [1.05, 8.55, 32.71], [0.58, 7.19, 30.67], [-1.7, 4.49, 40.69], [-0.27, 4.75, 38.68], [-0.75, 3.45, 36.68], [-1.74, 4.46, 34.67], [-0.33, 4.69, 32.68], [-0.92, 3.3, 30.83], [2.59, 5.27, 40.69], [-2.66, 5.53, 38.68], [0.21, 9.68, 36.68], [2.56, 5.24, 34.66], [-2.69, 5.47, 32.65], [0.1, 9.58, 30.8], [-2.18, 6.82, 40.69], [-0.75, 7.08, 38.68], [-1.23, 5.79, 36.68], [-2.22, 6.79, 34.68], [-0.83, 7.01, 32.7], [-1.3, 5.66, 30.6], [0.68, 3.71, 40.69], [2.12, 3.97, 38.68], [1.64, 2.67, 36.68], [0.64, 3.68, 34.68], [2.01, 3.93, 32.68], [1.52, 2.58, 30.77]], "largest_force_eV_per_A": 0.051}, "notes_on_the_results": {"warnings": ["The Fermi level has reached r²SCAN's own conduction band, whose carriers hold it back, so the barriers are less sure. The edges are read just behind the relaxed atoms."]}, "run_times": ["structure search with the learned potential PET-MAD and D3 (106 atoms): 197 s on 16 vCPUs (AMD EPYC).", "r²SCAN+rVV10 potentials and edges of a bulk crystal in our DFT code (8 atoms): 4 s on 16 vCPUs (AMD EPYC).", "HSE06 band edges of a bulk crystal in our DFT code (8 atoms): 22 s on 16 vCPUs (AMD EPYC).", "r²SCAN+rVV10 relaxation of a slab in our DFT code, 5 runs (42 to 106 atoms): 52 to 1,534 s each on 16 vCPUs (AMD EPYC).", "r²SCAN+rVV10 single point of a slab in our DFT code, 2 runs (106 atoms): 491 to 639 s each on 60 vCPUs (Intel Xeon).", "r²SCAN+rVV10 single point of a slab in our DFT code, 3 runs (42 to 64 atoms): 63 to 508 s each on 16 vCPUs (AMD EPYC, Intel Xeon)."]}